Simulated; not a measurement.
{"formula": "EuGe2I6", "space_group": "C2/m", "property": "magnetic ground state among collinear orders", "method": {"name": "r²SCAN+rVV10", "program": "dft", "known_error": "On compounds whose moments are Eu's in our tests, it told rightly whether a magnet has a net moment or is an antiferromagnet in 40 of 65, gave a net moment to 25 of the 51 antiferromagnets, and gave moments to all 6 that have no magnetic order. Its competing phases and elements may have used any of our builds. Put on one zero, their energies agreed within 0.13 meV per atom in nine of ten, but about one magnetic run in fifty ended in another state."}, "notes": ["The moments are spins alone, and a site's is that within a sphere whose radius is about 0.4 of its atom's shortest bond.", "The values with spin–orbit coupling rest on a further run, with no atom moved and the spins started along c. All the others leave it out.", "r²SCAN can make the volume of a compound of divalent Eu 5% too small.", "r²SCAN puts europium's filled 4f states too high, so the real gap may be much wider than r²SCAN's.", "The ground state's two gaps alone don't show whether spin–orbit coupling has inverted the bands.", "With spin–orbit coupling a gap in r²SCAN+rVV10 is usually too narrow, unless the bands are inverted, so it needn't be nearer the real one than the gap without."], "caution": "Some of these results are doubtful; see the notes after them.", "structure": {"cell": {"a": 18.599, "b": 4.348, "c": 8.746, "beta": 101.82}, "sites": [["Eu", "2a", 0, 0, 0], ["Ge", "4i", 0.33, 0, 0.66], ["I", "4i", 0.1766, 0, 0.1026], ["I", "4i", 0.1671, 0, 0.5792], ["I", "4i", 0.4978, 0, 0.732]], "relaxed_in": "r²SCAN+rVV10", "starting_structure": "a guess, made by putting other elements into another crystal's structure, and relaxing or resizing it with learned potentials"}, "values": {"magnetic_order": "ferromagnetic", "kind_of_order_is_decided_in_this_method": false, "net_moment_μB_per_formula_unit": 7.0, "magnetisation_T": 0.24, "site_moments_μB": {"Eu": 6.91}, "with_spin_orbit": {"sizes_of_spin_moments_μB": {"Eu": 6.88}, "net_spin_moment_μB_per_formula_unit": 6.98}, "without_it_on_the_same_k_points": {"sizes_of_spin_moments_μB": {"Eu": 6.91}, "net_spin_moment_μB_per_formula_unit": 7.0}, "list_of_orders": [{"order": "parallel spins", "energy_meV_per_magnetic_atom": 0}, {"order": "spins opposed in none of the Eu–Eu pairs at 4.35 Å, none at 8.75 Å and all at 9.55 Å", "energy_meV_per_magnetic_atom": 0.0}, {"order": "spins opposed in none of the Eu–Eu pairs at 4.35 Å, all at 8.75 Å and all at 9.55 Å", "energy_meV_per_magnetic_atom": 0.0}, {"order": "spins opposed in none of the Eu–Eu pairs at 4.35 Å, all at 8.75 Å and none at 9.55 Å", "energy_meV_per_magnetic_atom": 0.0}, {"order": "spins opposed in all of the Eu–Eu pairs at 4.35 Å, all at 8.75 Å and half at 9.55 Å", "energy_meV_per_magnetic_atom": 4.8}]}, "ground_state": {"method": "r²SCAN+rVV10", "program": "dft", "energy_above_hull_meV_per_atom": 17}, "notes_on_the_results": {"notes": ["By their coarse meshes of k-points, the list's energies can be several meV off.", "The magnetic order is undecided, since the lowest states are too close to rank with confidence. One of them has opposed spins and no net moment, and the values are for another.", "This is the lowest state found from 11 collinear starts. The list's distances and energies, per Eu, are from rougher runs with fewer k-points, on the structure relaxed from parallel spins. With the full k-points, and relaxed only where that promised a gain, the best other state lies within 0.1 meV per Eu of it. The list leaves out further states, from +4.9 up."]}}